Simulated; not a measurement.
{"series": "Adsorption of single atoms on GaN(0001), with three Cl for every four top Ga atoms", "what_changes": "the element", "about": "These values are gathered from the members' own records, and the series may have further members that aren't given here. A pair of members is compared in the methods that have both. The methods disagree on it if two put it in opposite orders, each by more than any stated margin, and it's otherwise too close to tell if one is within that margin. Signs are counted likewise. A percentage is null where the mean size is within the margin. Agreement between methods doesn't show that they're right.", "quantities": [{"quantity": "adsorption energy, in eV", "methods_and_checks": ["Plane-wave PAW DFT, with one adsorbate in a periodic slab's cell. A learned potential proposed the poses, r²SCAN+rVV10 relaxed the best, and the other functionals took its lowest structure, which they relaxed again on metals and left as it was elsewhere, so another form may be lower in them. Each value is for the lowest structure found in which the adsorbate stays whole, counted from the clean slab and the free adsorbate, and is negative for binding. A member that reacted in every start, or in effect in its lowest structure, is missing. Reactions weren't searched for and no barrier was calculated, so a member with no remark on a lower product may be only metastable too. Members can also differ in their cell, as each one's coverage shows, and unlike surfaces in their slab's thickness and in how fully they're ended."], "members": [{"member": "H", "note": "1.0 per nm²; H bonded to the surface's N at 1.03 Å, with 1 Ga–N bond of the slab opened, reaching below the outermost atoms; its class is unchecked against measurements", "r²SCAN+rVV10": -0.91, "rev-vdW-DF2": -1.0, "RPBE-D3": -0.98, "HSE06-D3": -0.82, "ωB97M-V": -0.78}, {"member": "N", "note": "1.0 per nm²; N bonded to the surface's N at 1.35 Å, with 2 Ga–N bonds of the slab opened, reaching below the outermost atoms; the search also met a lower product of a reaction, at -1.76 eV in r²SCAN+rVV10; its class is unchecked against measurements", "r²SCAN+rVV10": -1.71, "rev-vdW-DF2": -1.95, "RPBE-D3": -1.7, "HSE06-D3": -1.72, "ωB97M-V": -1.55}, {"member": "O", "note": "1.0 per nm²; O bonded to the surface's Cl at 1.66 Å, with 1 Ga–Cl bond of the slab opened; its class is unchecked against measurements", "r²SCAN+rVV10": -2.51, "rev-vdW-DF2": -2.81, "RPBE-D3": -2.44, "HSE06-D3": -2.29, "ωB97M-V": -2.41}, {"member": "F", "note": "1.0 per nm²; F bonded to the surface's Ga at 1.78 Å; the search also met a lower product of a reaction, at -2.63 eV in r²SCAN+rVV10; its class is unchecked against measurements", "r²SCAN+rVV10": -2.53, "rev-vdW-DF2": -2.75, "RPBE-D3": -2.39, "HSE06-D3": -2.08, "ωB97M-V": -1.98}, {"member": "Cl", "note": "1.0 per nm²; Cl bonded to the surface's Ga at 2.25 Å; the search also met a lower product of a reaction, at -1.17 eV in r²SCAN+rVV10; its class is unchecked against measurements", "r²SCAN+rVV10": -1.02, "rev-vdW-DF2": -1.09, "RPBE-D3": -0.86, "HSE06-D3": -0.83, "ωB97M-V": -0.43}], "agreement": {"margin": 0.05, "all methods": {"on_each_member's_sign": {"agree": 5, "disagree": 0}, "on_each_pair's_order": {"agree": 8, "disagree": 1, "too_close_to_tell": 1}}, "rev-vdW-DF2 against r²SCAN+rVV10": {"on_each_member's_sign": {"agree": 5, "disagree": 0}, "on_each_pair's_order": {"agree": 9, "disagree": 0, "too_close_to_tell": 1}, "mean_difference": -0.184, "mean_absolute_difference_as_percent_of_the_mean_size": 10.6, "mean_absolute_difference_in_changes_between_members_as_percent_of_their_mean_size": 12.9}, "RPBE-D3 against r²SCAN+rVV10": {"on_each_member's_sign": {"agree": 5, "disagree": 0}, "on_each_pair's_order": {"agree": 8, "disagree": 1, "too_close_to_tell": 1}, "mean_difference": 0.062, "mean_absolute_difference_as_percent_of_the_mean_size": 5.2, "mean_absolute_difference_in_changes_between_members_as_percent_of_their_mean_size": 12.5}, "HSE06-D3 against r²SCAN+rVV10": {"on_each_member's_sign": {"agree": 5, "disagree": 0}, "on_each_pair's_order": {"agree": 8, "disagree": 0, "too_close_to_tell": 2}, "mean_difference": 0.188, "mean_absolute_difference_as_percent_of_the_mean_size": 11.1, "mean_absolute_difference_in_changes_between_members_as_percent_of_their_mean_size": 22.2}, "ωB97M-V against r²SCAN+rVV10": {"on_each_member's_sign": {"agree": 5, "disagree": 0}, "on_each_pair's_order": {"agree": 8, "disagree": 1, "too_close_to_tell": 1}, "mean_difference": 0.306, "mean_absolute_difference_as_percent_of_the_mean_size": 17.6, "mean_absolute_difference_in_changes_between_members_as_percent_of_their_mean_size": 29.6}}}]}